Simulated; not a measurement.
{"film": "amorphous In–Zn oxide (In:Zn = 1:5)", "defect": "one H in an oxygen vacancy", "series": "Single H atoms in oxygen vacancies in amorphous In–Zn oxide (In:Zn = 1:5), from site to site", "method": "Plane-wave PAW DFT in our DFT code, at the one k-point (¼, ¼, ¼) and at the film's own fixed lattice. r²SCAN found the structures, with the middle of a smooth cutoff at 330 eV in the searches and then at 540 eV. HSE06, DD-PBE0 and HISS are single points at those structures, at 510 eV. DD-PBE0 has 1/ε∞ = 0.253 of exact exchange, by the film's calculated ε∞, and HISS is a double range-separated hybrid. An even number of electrons was relaxed without spin, and then tested for a lower magnetic state in r²SCAN, but in the hybrids only at saddles with a narrow gap. \"HSE06, relaxed\" is no single point, but has each structure converged again in HSE06. At each charge DFT relaxed starting structures about the site, and for a full shell that stayed there a learned potential proposed more. The lowest form at the site was taken, which needn't be the lowest in the cell. Where hops were searched, it then settled, step by step, into any lower minimum that it reaches with its electrons kept, either over less than 0.2 eV or, if that minimum is no hop away, by a way no higher than its lowest hop. Values are for the settled form unless they say otherwise. Only forms with the H on metal were searched, and a hydroxyl beside trapped electrons may lie lower. Further electrons count as the defect's if a metal within 4.2 Å of the H has a good share of them, so their trap may be a new bond beside it. Some starts at −1 moved metals or an O by 1 to 3 Å to make room for one, and how fast such a form arises is unknown. The learned potential followed up only the first round of those starts, and only where that gave a new or lower form. A hop moves an O or H by over 1.5 Å to another site, or changes what an H is bonded to. It keeps any trapped electrons at every minimum and saddle on its way, and in r²SCAN has a barrier back of at least 0.15 eV. Its barrier is r²SCAN's highest saddle over the start, with no zero-point energy or correction for images. Where it has several, those within 0.1 eV of that one were tested too, and some lower ones, as where its prefactor is large. Its rate adds the waiting time over any of them that lengthens the wait by a quarter or more in some method. An untested one may still be the slowest. A rate is along that one way, and counts no time in any minimum but the start. A hop's end may fall further. A single hop may be undone, so these aren't the activation energies of diffusion. Climbing-image nudged elastic bands (NEBs) ran towards the likeliest neighbouring minima. A saddle was sought at each hump, and any that converged was relaxed down both sides, until saddles, or NEBs with no hump, joined the two ends, or a few rounds had run. The lowest hops found are given, with each sort of end in turn. Rates are from harmonic transition-state theory with quantum modes and no thermal expansion, times Skodje and Truhlar's tunnelling factor for a parabolic barrier. A prefactor is one saddle's rate divided by exp(−barrier/kT), so it includes the zero-point energy, which the barrier leaves out. Every method's rate has r²SCAN's prefactor, in which any other mode within 15 cm⁻¹ of zero counts as 15. The modes are the whole cell's, at the lower cutoff. Structures and charges are r²SCAN's. In, Ga and Zn count as bonded to O within 2.65, 2.35 and 2.5 Å, and to H within 2.45, 2.2 and 2.25. A bond to O is broken or made if it passes that by 0.15 Å on both sides. Coordinates are in Å from the O, the vacant site, the H or the middle of two H.", "film's_making": "The film is modelled by 6 cubic, periodic and stoichiometric cells of 150 atoms, with no surface and no hydrogen of their own. A learned potential cooled each from a melt, at 30 K/ps from 1,900 to 700 K, at no pressure. Most compositions were cooled more slowly, but those like this one then tend to crystallise. 2 more of this film's cells were dropped for beginning to crystallise. r²SCAN relaxed the cells to zero pressure, though a cube keeps a shear stress of about 1 GPa, and aged them: it put a vacancy (neutral, and +2) or a proton at each O, or a hydride beside each metal atom, relaxed, undid that and relaxed again, and kept any form that was over 0.04 eV lower with no O–O or metal–metal bond. A wider search can still find lower ones. A sputtered or ALD film isn't made so, and its structure may differ.", "known_errors": "At 34 sites r²SCAN's search was repeated with twice the effort and another seed. Of their 50 lowest barriers, 37 stayed within 0.05 eV. The rest moved by a median of 24%, and three several-fold, mostly as the defect began in another form. At the full cutoff and with opposite finite differences, 12 hops' r²SCAN prefactors moved by 0.08 of a decade (root mean square; 20%), but the harmonic approximation itself wasn't tested. Converged again in cells eight times as large, in r²SCAN at the lower cutoff, 61 barriers moved by 0.10 eV (root mean square; 12% of their mean), and most where the defect rearranges the film widely. Nine more had saddles whose filled level lay over r²SCAN's conduction edge or within 0.3 eV of it, and at least four of those ionised. Even with their electrons kept at the defect, the nine fell by 25% on average (17% in HSE06 at those structures), and two by over 75%. At the same structures, 31 r²SCAN barriers differed in VASP by 0.05 eV (root mean square; 6%). Against the RPA at the same structures, 36 barriers of defects with H were on average 12% lower in r²SCAN, and 7 to 8% in HSE06 and DD-PBE0, while HISS's scattered by 12%. For 24 of bare vacancies, the root mean square difference was 5% in HSE06 and DD-PBE0, 10% in r²SCAN and 14% in HISS.", "lab_check": "We found no measured barrier or rate that is known to be this defect's, so these values are unchecked. Models of films' anneals and transistors' drift that were built on like calculations have missed their tests against measurements.", "cell": {"atoms": "In12 Zn60 O78", "side_Å": 12.24, "film's_density_g/cm³": 5.92}, "site": "cell 3, site 128 (In2Zn2), an O that was chosen at random, apart from its cell's others", "charges": [{"charge": "+1", "start": {"vacant_O_site_in_the_perfect_film": {"its_metals_(and_how_many_O_each_has)": "Zn at 1.98 Å (4 O), Zn at 2.01 Å (4 O), In at 2.16 Å (5 O), In at 2.23 Å (5 O)", "Bader_charge_e": -1.28, "electron's_potential_energy_over_the_mean_at_O_eV": -0.19}, "hydrogen_is": "H on metal", "hydrogen": [{"nearest_O_Å": 2.789, "its_metals": "Zn at 1.75 Å (3 O), In at 2.03 Å (4 O)", "Bader_charge_e": -0.46}]}, "search": "52 relaxations at neighbouring places, 35 NEBs and 39 saddles", "ionising": "It can give electrons to the conduction band, as it becomes a hydroxyl. In r²SCAN the lowest such way found has its top 1.83 eV over the start. That is only an upper bound, and has no rate, since the band lies well over its true edge at this k-point.", "hops": [{"hop": "from H on metal to a hydroxyl", "saddles_on_the_way": 2, "H_moves_Å": [2.68], "film's_change": {"furthest_move": "Zn by 0.89 Å", "move_over_0.5_Å": "3 Zn and 1 O", "bonds_broken": "3 Zn–O", "bonds_made": "3 Zn–O"}, "saddle": {"its_unstable_mode_moves_most": "H", "hydrogen": [{"nearest_O_Å": 1.481, "its_metals": "Zn at 1.77 Å (3 O), In at 2.05 Å (4 O)", "Bader_charge_e": -0.09}], "atoms_within_3.5_Å_of_the_moving_H_xyz": "H 0.00 0.00 0.00; O 0.29 0.81 -1.21; Zn 0.97 0.32 1.45; In -1.73 -0.76 0.79; Zn 0.00 2.54 -0.41; O 2.58 0.20 0.30; Zn -1.06 0.09 -2.39; O -1.78 -1.50 -1.27; O 0.54 2.27 1.48; In 2.26 1.33 -1.72; O -1.77 -0.03 2.76; In 2.78 -1.74 -0.45; Zn -0.43 -2.58 -2.17", "imaginary_wavenumber_cm⁻¹": 1146}, "end": {"hydrogen_is": "a hydroxyl", "hydrogen": [{"nearest_O_Å": 0.98, "next_O_Å": 2.38, "between_those_O_Å": 2.84, "nearest_O's_metals": "Zn at 2.00 Å (4 O), Zn at 2.01 Å (4 O), In at 2.17 Å (6 O)", "Bader_charge_e": 0.52}], "trapped_electrons": {"of_the_highest_filled_level": "In with 4 O has 15% (and gains 0.61 e), Zn with 3 O has 13% (and gains 0.42 e)", "closest_of_those_metals": "In–Zn at 2.83 Å, against 3.20 in the perfect film"}}, "end_over_the_start_eV": {"r²SCAN": 0.19, "HSE06": 0.13, "DD-PBE0": 0.14, "HISS": 0.27, "HSE06, relaxed": 0.14}, "barrier_eV": {"r²SCAN": 1.0, "HSE06": 1.06, "DD-PBE0": 1.07, "HISS": 1.21, "HSE06, relaxed": 1.06}, "barrier's_range_across_methods": {"eV": 0.2, "percent_of_their_mean": 19}, "zero-point_change_eV": -0.03, "rates": {"100 °C": {"prefactor_THz": 34.0, "log10_of_the_rate_per_second": {"r²SCAN": 0.0, "HSE06": -0.8, "DD-PBE0": -0.9, "HISS": -2.8, "HSE06, relaxed": -0.8}, "range_in_decades": 2.8, "H's_rate_over_D's": 2.5}, "250 °C": {"prefactor_THz": 18.0, "log10_of_the_rate_per_second": {"r²SCAN": 3.6, "HSE06": 3.1, "DD-PBE0": 2.9, "HISS": 1.6, "HSE06, relaxed": 3.0}, "range_in_decades": 2.0, "H's_rate_over_D's": 1.8}, "400 °C": {"prefactor_THz": 15.0, "log10_of_the_rate_per_second": {"r²SCAN": 5.6, "HSE06": 5.2, "DD-PBE0": 5.1, "HISS": 4.1, "HSE06, relaxed": 5.2}, "range_in_decades": 1.5, "H's_rate_over_D's": 1.6}}}, {"hop": "from H on metal to a hydroxyl", "saddles_on_the_way": 1, "H_moves_Å": [2.72], "film's_change": {"furthest_move": "Zn by 0.88 Å", "move_over_0.5_Å": "1 Zn", "bonds_broken": "1 Zn–O", "bonds_made": "1 Zn–O"}, "saddle": {"its_unstable_mode_moves_most": "H", "hydrogen": [{"nearest_O_Å": 1.404, "next_O_Å": 2.66, "between_those_O_Å": 3.13, "nearest_O's_metals": "Zn at 1.99 Å (4 O), Zn at 1.99 Å (4 O), Zn at 2.13 Å (4 O), Zn at 2.28 Å (4 O)", "its_metals": "Zn at 1.84 Å (3 O), Zn at 2.13 Å (4 O), In at 2.33 Å (3 O)", "Bader_charge_e": -0.02}], "atoms_within_3.5_Å_of_the_moving_H_xyz": "H 0.00 0.00 0.00; O 0.74 0.97 0.69; Zn -0.20 -1.78 0.44; Zn 0.38 1.78 -1.10; In -2.07 -0.21 -1.05; Zn -0.80 1.68 1.72; Zn 2.37 -0.59 1.02; O -2.38 1.02 0.62; O 1.02 -1.60 2.04; O -1.95 -2.09 1.23; O 2.61 -1.55 -0.70; O 2.06 1.35 -1.91; Zn -2.57 -0.42 2.04; In 2.18 -0.63 -2.55; O -1.24 0.46 3.19", "imaginary_wavenumber_cm⁻¹": 1320}, "end": {"hydrogen_is": "a hydroxyl", "hydrogen": [{"nearest_O_Å": 0.977, "next_O_Å": 1.86, "between_those_O_Å": 2.84, "nearest_O's_metals": "Zn at 1.98 Å (4 O), Zn at 1.99 Å (4 O), Zn at 2.12 Å (4 O)", "Bader_charge_e": 0.58}], "trapped_electrons": {"of_the_highest_filled_level": "In with 4 O has 16% (and gains 0.62 e), Zn with 4 O has 13% (and gains 0.28 e), Zn with 3 O has 6% (and gains 0.14 e)", "closest_of_those_metals": "In–Zn at 2.77 Å, against 3.20 in the perfect film"}}, "end_over_the_start_eV": {"r²SCAN": 0.04, "HSE06": 0.01, "DD-PBE0": 0.03, "HISS": 0.23, "HSE06, relaxed": -0.02}, "barrier_eV": {"r²SCAN": 1.39, "HSE06": 1.44, "DD-PBE0": 1.45, "HISS": 1.64, "HSE06, relaxed": 1.43}, "barrier's_range_across_methods": {"eV": 0.25, "percent_of_their_mean": 17}, "zero-point_change_eV": -0.05, "rates": {"100 °C": {"prefactor_THz": 440.0, "log10_of_the_rate_per_second": {"r²SCAN": -4.1, "HSE06": -4.8, "DD-PBE0": -5.0, "HISS": -7.5, "HSE06, relaxed": -4.7}, "range_in_decades": 3.4, "H's_rate_over_D's": 3.9}, "250 °C": {"prefactor_THz": 150.0, "log10_of_the_rate_per_second": {"r²SCAN": 0.8, "HSE06": 0.3, "DD-PBE0": 0.2, "HISS": -1.6, "HSE06, relaxed": 0.4}, "range_in_decades": 2.4, "H's_rate_over_D's": 2.1}, "400 °C": {"prefactor_THz": 110.0, "log10_of_the_rate_per_second": {"r²SCAN": 3.6, "HSE06": 3.3, "DD-PBE0": 3.2, "HISS": 1.7, "HSE06, relaxed": 3.3}, "range_in_decades": 1.9, "H's_rate_over_D's": 1.7}}}, {"hop": "H moves among the metals", "saddles_on_the_way": 2, "H_moves_Å": [4.89], "film's_change": {"furthest_move": "Zn by 0.78 Å", "move_over_0.5_Å": "3 Zn and 1 O", "bonds_broken": "4 Zn–O", "bonds_made": "3 Zn–O"}, "saddle": {"its_unstable_mode_moves_most": "H", "hydrogen": [{"nearest_O_Å": 2.208, "its_metals": "Zn at 1.65 Å (4 O), Zn at 1.84 Å (3 O)", "Bader_charge_e": -0.43}], "atoms_within_3.5_Å_of_the_moving_H_xyz": "H 0.00 0.00 0.00; Zn 0.80 -1.09 0.94; Zn -1.29 1.28 -0.30; O -0.24 1.06 -1.92; O -1.41 1.07 1.61; O 0.52 -2.21 -0.86; Zn 1.49 1.62 -1.33; O 1.47 0.41 2.13; Zn 0.34 1.96 1.71; In 0.01 -0.96 -2.47; O -0.77 -1.87 2.07; O 0.81 2.97 0.05; O 2.52 -0.19 -1.89; Zn -2.04 -2.50 0.85; Zn -1.40 -0.32 3.05; Zn 2.49 -2.19 -1.08", "imaginary_wavenumber_cm⁻¹": 331}, "end": {"hydrogen_is": "H on metal", "hydrogen": [{"nearest_O_Å": 2.316, "its_metals": "Zn at 1.59 Å (3 O), Zn at 1.98 Å (4 O)", "Bader_charge_e": -0.42}]}, "end_over_the_start_eV": {"r²SCAN": 1.55, "HSE06": 1.56, "DD-PBE0": 1.56, "HISS": 1.53, "HSE06, relaxed": 1.55}, "barrier_eV": {"r²SCAN": 2.37, "HSE06": 2.48, "DD-PBE0": 2.49, "HISS": 2.54, "HSE06, relaxed": 2.47}, "barrier's_range_across_methods": {"eV": 0.17, "percent_of_their_mean": 7}, "zero-point_change_eV": 0.04, "rates": {"100 °C": {"prefactor_THz": 5.4, "log10_of_the_rate_per_second": {"r²SCAN": -19.3, "HSE06": -20.7, "DD-PBE0": -20.8, "HISS": -21.6, "HSE06, relaxed": -20.6}, "range_in_decades": 2.3, "H's_rate_over_D's": 1.1}, "250 °C": {"prefactor_THz": 7.6, "log10_of_the_rate_per_second": {"r²SCAN": -10.0, "HSE06": -11.0, "DD-PBE0": -11.1, "HISS": -11.6, "HSE06, relaxed": -10.9}, "range_in_decades": 1.6, "H's_rate_over_D's": 1.2}, "400 °C": {"prefactor_THz": 9.0, "log10_of_the_rate_per_second": {"r²SCAN": -4.8, "HSE06": -5.6, "DD-PBE0": -5.7, "HISS": -6.1, "HSE06, relaxed": -5.5}, "range_in_decades": 1.3, "H's_rate_over_D's": 1.2}}}]}], "note_on_the_runs": "A run of rough relaxations has up to four, with the time of all and the steps of the longest.", "run_times": ["rough r²SCAN relaxations of a search, in our DFT code, 18 runs (150 atoms): 293 to 1,475 s each on 4 vCPUs (AMD EPYC, Intel Xeon).", "rough r²SCAN bands, with their saddles and descents, in our DFT code, 15 runs (150 atoms): 278 to 2,485 s each on 8 vCPUs (AMD EPYC, Intel Xeon).", "rough r²SCAN bands, with their saddles and descents, in our DFT code, 20 runs (150 atoms): 238 to 1,907 s each on 4 vCPUs (AMD EPYC, Intel Xeon).", "r²SCAN saddle search and single point, in our DFT code, 4 runs (150 atoms): 225 to 332 s each on 8 vCPUs (Intel Xeon).", "single points in HSE06, DD-PBE0, HISS, with the search for lower states, in our DFT code, 6 runs (150 atoms): 46 to 98 s each on one H100.", "HSE06 saddle search and single point, in our DFT code, 3 runs (150 atoms): 23 to 27 s each on one H100.", "r²SCAN relaxation and single point, in our DFT code, 3 runs (150 atoms): 193 to 288 s each on 8 vCPUs (Intel Xeon).", "HSE06 relaxation and single point, in our DFT code, 3 runs (150 atoms): 21 to 31 s each on one H100.", "the whole cell's rough r²SCAN force constants, by finite differences, in our DFT code, 4 runs (150 atoms): 150 to 205 s each on one H100."]}